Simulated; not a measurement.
{"property": "how strain changes a point defect's energies", "host": "germanium", "formula": "Ge", "defect": "N on a site of Ge paired with P on a site of Ge", "symbol": "N_Ge–P_Ge", "method": "Plane-wave PAW DFT, in a supercell of 256 sites with one k-point away from Γ, Gaussian smearing of 0.01 eV and no symmetry, at 0 K and without vibrations, dispersion or spin–orbit coupling. Each charge starts from its own lowest site, structure and spin, which a search of many sites, rebonded shapes and random moves had found in r²SCAN and HSE06, without strain and with an older build. HSE06 relaxed the atoms to 0.005 eV/Å without strain, and to 0.01 at each strain of the series. DD-r²SCAN and r²SCAN each moved the atoms again, without strain. Each method has its own lattice and elastic constants, and its cutoff's middle is 510 eV in HSE06, 570 eV in DD-r²SCAN and 570 eV in r²SCAN. DD-r²SCAN is a dielectric-dependent global hybrid on r²SCAN, whose 5.8% of exact exchange is the inverse of r²SCAN's optical permittivity. Each relaxed cell was searched for lower electronic states. A strained one starts from the unstrained structure and magnetic order, so another form may come lower under strain. Dipoles come from the stress less the perfect supercell's, averaged over the defect's own symmetry.", "known_error": "Against measurements, and as a share of their mean size, HSE06 missed the volumes of 12 dopants in Si, Ge, GaAs and diamond by 20% on average, the pressure shifts of 16 levels in Si, Ge, GaAs and InP by 19%, and the traceless dipoles of 6 defects in Si and diamond by 26%, with every clear sign right. Most of those levels' shifts are largely the band's own. No other host was checked, and so no oxide or nitride.", "definitions": "Strain and stress are positive in tension. The conventional cell's a lies along x and its b in the plane of x and y, and tensors are listed as xx, yy, zz, yz, xz and xy. The elastic dipole is minus the formation energy's slope in the strain, with the atoms' chemical potentials fixed. The relaxation volume is that energy's slope in the pressure, where 1 Å³ is 6.24 meV/GPa. It's the crystal's change of volume at a fixed number of sites. An atom's listed neighbours are only its nearest, and may leave out bonds that are over about a tenth longer. Germanium's gap and conduction edge are taken at L, as in the real crystal, though a method can put Γ lower. Under biaxial strain the crystal is a film on the named plane with a free face, and under uniaxial stress a bar along the named direction with free sides, both by linear elasticity. Slopes are for the printed orientation under each equivalent plane or direction. The series takes at each sign the one that lowers the energy most, as if the defect could turn.", "notes": ["In this host relaxation volumes, and the slopes that follow from them, depend on the supercell's size. In r²SCAN a larger supercell changed 9 of 13 tested states' relaxation volumes in this host by 12 to 36%."], "host_crystal": {"space_group": "Fd-3m", "a_b_c_Å": {"HSE06": [5.686, 5.686, 5.686], "DD-r²SCAN": [5.667, 5.667, 5.667], "r²SCAN": [5.676, 5.676, 5.676]}, "volume_per_atom_Å3": {"HSE06": 22.98, "DD-r²SCAN": 22.75, "r²SCAN": 22.86}, "bulk_modulus_GPa": {"HSE06": 72, "DD-r²SCAN": 74, "r²SCAN": 72}, "elastic_constants_in_HSE06_GPa": {"C11": 128, "C12": 44, "C44": 68}, "band_gap_eV": {"HSE06": 0.74, "DD-r²SCAN": 0.67, "r²SCAN": 0.43}, "gap_under_pressure_meV_per_GPa": {"HSE06": 51.2, "DD-r²SCAN": 48.4, "r²SCAN": 46.5}}, "states": [{"charge": 0, "net_spin_μB": 0, "structure_in_HSE06": {"point_group_within_0.04_Å": "3m", "in_words": "One P has 3 Ge at 2.37 Å, and lies on a site of Ge, which in the perfect crystal has 4 neighbours at a mean 2.46 Å. One N has 3 Ge at 1.93 Å, and lies 0.76 Å from a site of Ge, which in the perfect crystal has 4 neighbours at a mean 2.46 Å. The host's other largest moves are Ge by 0.40 Å, Ge by 0.40 Å and Ge by 0.40 Å.", "nearest_atoms_Å": ["P 0.94 0.94 0.94", "N -0.94 -0.94 -0.94", "Ge -1.81 -1.81 0.55", "Ge 0.55 -1.81 -1.81", "Ge -1.81 0.55 -1.81", "Ge 2.34 2.34 -0.35", "Ge 2.34 -0.35 2.34", "Ge -0.35 2.34 2.34"]}, "Bader_charges_and_volumes_in_HSE06": "P -0.63 e and 27.6 Å³; N -1.52 e and 16.1 Å³", "elastic_dipole_eV": {"HSE06": [-10.7, -10.7, -10.7, 7.7, 7.7, 7.7], "DD-r²SCAN": [-10.3, -10.3, -10.3, 7.6, 7.6, 7.6], "r²SCAN": [-10.0, -10.0, -10.0, 7.4, 7.4, 7.4]}, "relaxation_volume_Å3": {"HSE06": -23.8, "DD-r²SCAN": -22.5, "r²SCAN": -22.3}, "slopes_of_the_formation_energy": {"meV_per_%_of_biaxial_strain": {"(0 0 1), (0 1 0), (1 0 0)": {"HSE06": 140, "DD-r²SCAN": 135, "r²SCAN": 130}}, "meV_per_%_of_strain_under_uniaxial_stress": {"[1 1 0], [0 1 1], [1 0 1]": {"HSE06": -11, "DD-r²SCAN": -12, "r²SCAN": -11}, "[1 -1 0], [1 0 -1], [0 1 -1]": {"HSE06": 147, "DD-r²SCAN": 143, "r²SCAN": 139}}}}], "agreement_of_the_methods": "Each of the defect's volumes and slopes has 3 methods. Of the 4 that aren't close to zero, they agree on every sign, and their range is a median 7% of the largest size.", "series_in_HSE06": {"hydrostatic_pressure": {"volume_change_%": [-1.5, 0.0, 1.5], "pressure_GPa": [1.12, 0.0, -1.04], "band_gap_eV": [0.796, 0.74, 0.686], "charge_0": {"change_in_formation_energy_meV": [-166, 0, 156], "mean_distance_from_P_to_its_3_nearest_Ge_Å": [2.356, 2.365, 2.373], "mean_distance_from_N_to_its_3_nearest_Ge_Å": [1.924, 1.931, 1.937]}}, "biaxial_strain_on_(0 0 1)_unless_another_is_named": {"strain_%": [-2.0, -1.0, 0.0, 1.0, 2.0], "stress_GPa": [-3.05, -1.47, 0.0, 1.36, 2.62], "volume_change_per_unit_strain": 1.3, "band_gap_eV": [0.714, 0.735, 0.74, 0.598, 0.45], "charge_0": {"change_in_formation_energy_meV": [-320, -149, 0, 130, 244], "mean_distance_from_P_to_its_3_nearest_Ge_Å": [2.35, 2.357, 2.365, 2.372, 2.379], "mean_distance_from_N_to_its_3_nearest_Ge_Å": [1.919, 1.925, 1.931, 1.936, 1.942]}}, "uniaxial_stress_along_[1 1 0]_unless_another_is_named": {"strain_%": [-1.0, 0.0, 1.0], "stress_GPa": [-1.42, 0.0, 1.35], "volume_change_per_unit_strain": 0.64, "band_gap_eV": [0.639, 0.74, 0.615], "charge_0": {"direction": ["[1 -1 0]", null, "[1 1 0]"], "change_in_formation_energy_meV": [-150, 0, -15], "mean_distance_from_P_to_its_3_nearest_Ge_Å": [2.359, 2.365, 2.367], "mean_distance_from_N_to_its_3_nearest_Ge_Å": [1.926, 1.931, 1.932]}}}, "run_times": ["HSE06 relaxation and search for lower states of the perfect supercell, in the DFT code (256 atoms): 115 s on one H200.", "HSE06 relaxation and search for lower states, in the DFT code (256 atoms): 126 s on one H200.", "HSE06 relaxations and searches for lower states under strain of the perfect supercell, in the DFT code (256 atoms): 223 s on one H100.", "HSE06 relaxations and searches for lower states under strain of the perfect supercell, in the DFT code, 3 runs (256 atoms): 217 to 415 s each on one H200.", "HSE06 relaxations and searches for lower states under strain, in the DFT code (256 atoms): 1,036 s on one H100.", "DD-r²SCAN relaxation and search for lower states of the perfect supercell, in the DFT code (256 atoms): 132 s on one H200.", "DD-r²SCAN relaxation and search for lower states, in the DFT code (256 atoms): 156 s on one H100.", "r²SCAN relaxation and search for lower states of the perfect supercell, in the DFT code (256 atoms): 295 s on 32 vCPUs (AMD EPYC).", "r²SCAN relaxation and search for lower states, in the DFT code (256 atoms): 403 s on 32 vCPUs (AMD EPYC)."]}